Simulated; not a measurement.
{"formula": "La2GaBi", "space_group": "Cmcm", "property": "Bader charges", "method": {"name": "r²SCAN+rVV10, with Bader's analysis of the density", "program": "our DFT code", "known_error": "In our tests on over 100 crystals, our DFT code's and VASP's mean charges of an element differed by 0.01 e in the median, and by about 0.3 e at most, in perchlorates, where our DFT code's match a calculation with all the electrons."}, "notes": ["Sites are numbered by element in the order of the structure's list, and are given only where an element's atoms differ by 0.05 e or more.", "A Bader charge is not an oxidation state: in a salt it's usually smaller, and in an alloy it also counts how the atoms share the space.", "Our own script averages the atoms' charges, and gives any maximum of the density on a bond between two like atoms of a non-metal or metalloid to those atoms.", "Electrons between the atoms, as in an electride, count as an atom's unless the density has a maximum there.", "The values leave out spin–orbit coupling."], "values": {"mean_charges_e": {"La": 1.44, "Ga": -1.29, "Bi": -1.59}, "charges_of_unlike_sites_e": {"La1": 1.37, "La2": 1.51}, "mean_basin_volumes_Å3": {"La": 26.1, "Ga": 33.0, "Bi": 46.1}}, "structure": {"cell": {"a": 4.704, "b": 24.824, "c": 4.493}, "sites": [["La", "4c", 0, 0.0574, 0.25], ["La", "4c", 0, 0.3205, 0.25], ["Ga", "4c", 0, 0.4664, 0.25], ["Bi", "4c", 0, 0.1879, 0.25]], "relaxed_in": "r²SCAN+rVV10", "starting_structure": "a guess, made by putting other elements into a known structure and scaling its cell"}, "ground_state": {"method": "r²SCAN+rVV10", "program": "our DFT code", "energy_above_hull_meV_per_atom": 70, "magnetic_order": "none"}, "run_times": {"this_property": ["Our DFT code, r²SCAN+rVV10 single point with Bader charges (8 atoms, 336 k-points): 16 s on 16 vCPUs (AMD EPYC)."]}}